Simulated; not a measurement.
{"property": "segregation of a dopant, solute or vacancy to a planar fault", "host": "GaP", "host_structure": "zinc-blende", "fault": "coherent twin boundary on (1 1 1)", "guest": "Si on a site of Ga, at a charge of +1", "series": ["Guests on sites of Ga at the coherent twin boundary on (1 1 1) in zinc-blende GaP"], "definition": "A segregation energy is that of the cell with the guest at a site, less that with it at the reference, 8.3 Å from the fault's middle. A negative one means that the fault binds the guest. The twin is a rotated one, which keeps the crystal's polarity. The cell has a uniform background of opposite charge, and no free carriers. The record is for this charge alone, which needn't be the stable one. The fault is polar: in r²SCAN an electron's potential energy steps by −0.003 eV across it, as the height rises towards the cation face. So a positive guest lies 0.003 eV higher anywhere above the fault, until free carriers screen the step. Its energies are shifted to count from the crystal on the other side, with the repeated cell's own field taken out. Every method takes r²SCAN's step, so they agree more than they otherwise would. ", "method": "r²SCAN in VASP 6.6.1, with plane waves and PAW, in a fixed periodic cell of 288 sites, in which the faults lie 19 Å apart and the guest 13.4 Å from its images. The learned potential PET-MAD, which knows no charge, relaxed 24 starts, with the guest or its neighbours pushed off each site. r²SCAN relaxed every atom, from each ideal site, shaken and without symmetry. It took the PAW files P, Ga and Si, and our own optimiser moved the atoms. Any Bader charges are critic2's, on VASP's grid, and any moments are within the PAW spheres. The plane waves had a cutoff of 350 eV, with Gaussian smearing of 0.01 eV, and energies are taken to zero width. The k-mesh was 2×2×1, shifted off Γ. Each final structure was run with and without spin, unless it had closed shells and a gap of over 0.4 eV, and the lower state kept. HSE06 and PBEsol repeated the main sites as single points on r²SCAN's structures, at 350 and 350 eV. The structures were scaled by 1.001 for PBEsol, which brings the pure host to that functional's own volume. HSE06 began from r²SCAN's spin, at the one k-point (¼, ¼, ¼) and with a coarser grid for the orbitals, and its energies add r²SCAN's change from those to its own mesh and grid. There is no spin–orbit coupling, and no vibration or temperature. Neighbours are listed out to 2.89 Å, or to 1.22 times the nearest one's distance if that is more. The clean fault's and the perfect crystal's values are from smaller cells, with their own meshes and cutoffs. VASP's warning BRMIX is harmless where it comes from starting a charged cell with neutral atoms' densities.", "known_errors": "No segregation energy has been checked against a measurement. Wider or longer cells moved ten guests' energies by 0.003 eV (3%) on average, and at most by 0.019. A search with about three times the starts, and harder shakes, changed one of 32 cases drawn at random by over 0.01 eV: an interstitial H, by 0.08. None of those guests had a lone pair. Any checks and tests that are quoted were made in another program, our DFT code, on like cells. On 33 cases in semiconductors, the two programs' segregation energies differed on average by 0.005 eV (2%) in r²SCAN and 0.004 (2%) in HSE06, and at most by 0.04 of 1.5 eV.", "segregation_energy_on_the_site_nearest_the_fault's_middle_eV": {"r2SCAN": 0.014, "HSE06": 0.017, "PBEsol": 0.01}, "agreement": "A method is within 0.01 of zero, so the sign is unsure. They span 0.007, or 51% of their mean size.", "lowest_site_near_the_fault": {"height_ang": 1.98, "segregation_energy_eV": {"r2SCAN": -0.013, "HSE06": -0.012, "PBEsol": -0.015}}, "sites": [{"height_ang": -1.19, "segregation_energy_eV": {"r2SCAN": 0.014, "HSE06": 0.017, "PBEsol": 0.01}, "r2SCAN": {"without_the_guest": {"stacking": "hexagonal", "neighbours_ang": "3 P at 2.369, 1 P at 2.378"}, "neighbours_ang": "3 P at 2.286, 1 P at 2.296", "move_off_the_site_ang": 0.0, "bader_charge_e": 1.8, "gap_on_a_mesh_that_misses_the_band_edges_eV": 1.72}}, {"height_ang": 1.98, "segregation_energy_eV": {"r2SCAN": -0.013, "HSE06": -0.012, "PBEsol": -0.015}, "r2SCAN": {"without_the_guest": {"stacking": "cubic", "neighbours_ang": "4 P at 2.368"}, "neighbours_ang": "4 P at 2.283", "move_off_the_site_ang": 0.0, "bader_charge_e": 1.9, "gap_on_a_mesh_that_misses_the_band_edges_eV": 1.75}}, {"height_ang": -4.35, "segregation_energy_eV": {"r2SCAN": 0.001}, "r2SCAN": {"without_the_guest": {"stacking": "cubic", "neighbours_ang": "4 P at 2.367"}, "neighbours_ang": "1 P at 2.280, 3 P at 2.285", "move_off_the_site_ang": 0.01, "bader_charge_e": 1.9, "gap_on_a_mesh_that_misses_the_band_edges_eV": 1.81}}, {"height_ang": 5.13, "segregation_energy_eV": {"r2SCAN": 0.001}, "r2SCAN": {"without_the_guest": {"stacking": "cubic", "neighbours_ang": "4 P at 2.367"}, "neighbours_ang": "4 P at 2.284", "move_off_the_site_ang": 0.01, "bader_charge_e": 1.9, "gap_on_a_mesh_that_misses_the_band_edges_eV": 1.81}}, {"height_ang": -7.5, "segregation_energy_eV": {"r2SCAN": 0.001}, "r2SCAN": {"without_the_guest": {"stacking": "cubic", "neighbours_ang": "4 P at 2.367"}, "neighbours_ang": "3 P at 2.284, 1 P at 2.286", "move_off_the_site_ang": 0.01, "bader_charge_e": 1.9, "gap_on_a_mesh_that_misses_the_band_edges_eV": 1.82}}, {"height_ang": 8.29, "role": "the reference", "stands_at_eV": 0.002, "r2SCAN": {"without_the_guest": {"stacking": "cubic", "neighbours_ang": "4 P at 2.367"}, "neighbours_ang": "4 P at 2.284", "move_off_the_site_ang": 0.01, "bader_charge_e": 1.9, "gap_on_a_mesh_that_misses_the_band_edges_eV": 1.82}}], "clean_fault_r2SCAN": {"energy_mJ_per_m2": 20.4, "expansion_along_the_normal_ang": 0.013, "volume_for_each_site_ang3": 20.43}, "perfect_crystal_r2SCAN": {"space_group": "F-43m (216)", "unstrained_cell_to_which_the_indices_refer": {"a_ang": 5.466, "b_ang": 5.466, "c_ang": 5.466, "alpha": 90.0, "beta": 90.0, "gamma": 90.0}, "bulk_modulus_at_fixed_shape_and_sites_GPa": 91, "unstrained_gap_on_its_own_denser_mesh_eV": 1.9}, "structures_r2SCAN": {"about": "The atoms are those nearest the guest, in Å from it, with z along the fault's normal.", "cell_ang": [[11.596, -6.695, 0.0], [0.0, 13.39, 0.0], [0.0, 0.0, 37.899]], "at_a_height_of_-1.19_ang": ["Si 0.000 0.000 0.000", "P 1.865 1.076 -0.767", "P -0.001 -2.154 -0.765", "P -1.866 1.076 -0.765", "P 0.001 -0.003 2.296", "Ga 1.906 3.358 0.021", "Ga 3.862 -0.029 0.020", "Ga -1.908 3.358 0.022", "Ga 1.955 -3.332 0.021", "Ga -3.863 -0.029 0.021", "Ga -1.957 -3.332 0.021", "Ga -0.002 -2.205 -3.174", "Ga 1.909 1.104 -3.176", "Ga -1.912 1.103 -3.174", "Ga 1.951 1.123 3.154", "Ga -1.950 1.122 3.155", "Ga 0.000 -2.255 3.156"], "at_the_reference": ["Si 0.000 0.000 0.000", "P -0.001 0.001 2.282", "P 1.865 1.077 -0.763", "P -1.866 1.077 -0.763", "P 0.000 -2.154 -0.763", "Ga 1.909 3.358 0.017", "Ga 3.863 -0.026 0.017", "Ga -1.954 -3.332 0.017", "Ga 1.950 -1.126 3.139", "Ga -3.863 -0.026 0.017", "Ga -1.909 3.358 0.017", "Ga 1.954 -3.333 0.017", "Ga -1.909 1.101 -3.174", "Ga 1.911 1.101 -3.174", "Ga -1.952 -1.125 3.140", "Ga -0.001 2.253 3.140", "Ga 0.001 -2.207 -3.174"]}, "run_times": ["r²SCAN relaxation of the perfect crystal, in VASP (2 atoms): 101 s on 16 vCPUs (AMD EPYC).", "r²SCAN relaxation of a fault, with single points of it and of the perfect crystal, in VASP, 2 runs (24 to 44 atoms): 534 to 1,458 s each on 32 vCPUs (AMD EPYC).", "a search of a guest's sites and forms on the learned potential PET-MAD (288 atoms): 145 s on 16 vCPUs (AMD EPYC).", "r²SCAN runs of the wide cell without a guest, in VASP, 2 runs (288 atoms): 1,362 to 5,786 s each on 32 vCPUs (AMD EPYC).", "r²SCAN relaxation and single point of a guest at one site, in VASP, 6 runs (288 atoms): 4,799 to 8,169 s each on 32 vCPUs (AMD EPYC, Intel Xeon).", "HSE06 single points on r²SCAN's structures, in VASP, 3 runs (288 atoms): 5,464 to 6,371 s each on 32 vCPUs (AMD EPYC).", "PBEsol search for the perfect crystal's volume, in VASP (2 atoms): 11 s on 16 vCPUs (AMD EPYC).", "PBEsol single points on r²SCAN's structures, in VASP, 3 runs (288 atoms): 575 to 713 s each on 32 vCPUs (AMD EPYC)."]}